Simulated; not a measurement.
{"formula": "Fe3Al9Si", "space_group": "P6_3/mmc", "property": "Bader charges", "method": {"name": "r²SCAN, with Bader's analysis of the density", "program": "our DFT code", "known_error": "In our tests on over 100 crystals, our DFT code's and VASP's mean charges of an element differed by 0.01 e in the median, and by about 0.3 e at most, in perchlorates, where our DFT code's match a calculation with all the electrons."}, "notes": ["Sites are numbered by element in the order of the structure's list, and are given only where an element's atoms differ by 0.05 e or more.", "A Bader charge is not an oxidation state: in a salt it's usually smaller, and in an alloy it also counts how the atoms share the space.", "Our own script averages the atoms' charges, and gives any maximum of the density on a bond between two like atoms of a non-metal or metalloid to those atoms.", "Electrons between the atoms, as in an electride, count as an atom's unless the density has a maximum there.", "The remaining notes are on the crystal's structure and ground state.", "r²SCAN can give a metal moments that are too large, or that the real one lacks, and can choose the wrong order."], "structure": {"cell": {"a": 7.417, "c": 7.502}, "sites": [["Fe", "6h", 0.1207, 0.2414, 0.25], ["Al", "6h", 0.4579, 0.9158, 0.25], ["Al", "12k", 0.2004, 0.4008, 0.5634], ["Si", "2a", 0, 0, 0]], "relaxed_in": "r²SCAN", "starting_structure": "a guess, made by putting other elements into another crystal's structure, and relaxing or resizing it with learned potentials"}, "values": {"mean_charges_e": {"Fe": -3.23, "Al": 1.21, "Si": -1.18}, "charges_of_unlike_sites_e": {"Al1": 1.34, "Al2": 1.15}, "mean_basin_volumes_Å3": {"Fe": 24.1, "Al": 10.0, "Si": 16.2}}, "ground_state": {"method": "r²SCAN", "program": "our DFT code", "energy_above_hull_meV_per_atom": 0, "magnetic_order": "antiferromagnetic"}, "run_times": {"this_property": ["Our DFT code, r²SCAN single point with Bader charges (26 atoms, 7×7×7 k-mesh, spin-polarised): 76 s on 16 vCPUs (AMD EPYC)."]}}